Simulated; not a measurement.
{"series": "Wet etching by H₃O⁺ (hydrolysis), with 1 further water molecule: Si–OSiH₃, with F or OSiH₃ on the centre", "what_changes": "the number of OSiH₃ groups on the centre", "about": "These values are gathered from the members' own records, and the series may have further members that aren't given here. A pair of members is compared in the methods that have both. The methods disagree on it if two put it in opposite orders, each by more than any stated margin, and it's otherwise too close to tell if one is within that margin. Signs are counted likewise. A percentage is null where the mean size is within the margin. Agreement between methods doesn't show that they're right.", "quantities": [{"quantity": "the free-energy barrier at 25 °C, in kJ/mol, as the largest rise from the separate reactants, their complex or an intermediate", "methods_and_checks": ["Each cluster is a free molecule, whose name gives the bond that breaks after a dash, or as atoms 1 and 2 of its SMILES, and one step's rate isn't a film's etch rate. The functionals' values are def2-TZVPD single points by PySCF 2.15.1, in SMD water unless another continuum is named, on B3LYP-D4's structures, which a learned potential proposed, and with B3LYP-D4's vibrations. Any CCSD(T) is Psi4 1.11's DLPNO, with MP2's correction to the basis limit and ωB97M-V's solvation. The separate reactants are the cluster alone, and the etchant with its waters, each at 1 mol/L but for water, which is pure. Every method's barrier is along the path whose top is the lowest found by ωB97M-V, though it may start from a minimum beside that path, and every method's highest free energy is on that same path, which needn't be the lowest by the other methods. These calculations missed their check against measurements. ωB97M-V's barriers are 13 kJ/mol (17%) off on average for molecules in water, and order 49 of 53 clearly different pairs rightly, but its differences are about as far off as the measured ones are large. Against films' etch rates it's 27 kJ/mol (30%) off for Si, Ge and their compounds, and 44 (54%) too low for metals' oxides. It orders only 24 of 35 clear pairs of films rightly, and wrongly makes nitride faster than silica in dilute HF, and Ge slower than Si in H₂O₂.", "The continuum alone hydrates a small ion too weakly, so with few waters the separate reactants lie too high, by tens of kJ/mol where there are none, and the levels above them are too low. The barrier can still be much higher, with so little water to carry a proton or hydrate the group that leaves.", "Water's own path also runs in such a bath, so a barrier above water's doesn't mean that this etchant slows the step."], "members": [{"member": "SiF₃–OSiH₃", "note": "Associative. Its record lists a doubt.", "ωB97M-V": 105.8, "PBE0-D3(BJ)": 109.6, "r²SCAN-D4": 108.2, "LC-ωPBE-D3(BJ)": 107.4, "CCSD(T)": 109.3, "ωB97M-V in C-PCM": 107.7}, {"member": "Si(OSiH₃)F₂–OSiH₃", "note": "Associative.", "ωB97M-V": 105.3, "PBE0-D3(BJ)": 108.0, "r²SCAN-D4": 104.9, "LC-ωPBE-D3(BJ)": 104.3, "CCSD(T)": 111.1, "ωB97M-V in C-PCM": 112.9}], "agreement": {"margin": 4.0, "all methods": {"on_each_member's_sign": {"agree": 2, "disagree": 0}, "on_each_pair's_order": {"agree": 0, "disagree": 0, "too_close_to_tell": 1}}, "PBE0-D3(BJ) against ωB97M-V": {"on_each_member's_sign": {"agree": 2, "disagree": 0}, "on_each_pair's_order": {"agree": 0, "disagree": 0, "too_close_to_tell": 1}, "mean_difference": 3.25, "mean_absolute_difference_as_percent_of_the_mean_size": 3.1, "mean_absolute_difference_in_changes_between_members_as_percent_of_their_mean_size": null}, "r²SCAN-D4 against ωB97M-V": {"on_each_member's_sign": {"agree": 2, "disagree": 0}, "on_each_pair's_order": {"agree": 0, "disagree": 0, "too_close_to_tell": 1}, "mean_difference": 1.0, "mean_absolute_difference_as_percent_of_the_mean_size": 1.3, "mean_absolute_difference_in_changes_between_members_as_percent_of_their_mean_size": null}, "LC-ωPBE-D3(BJ) against ωB97M-V": {"on_each_member's_sign": {"agree": 2, "disagree": 0}, "on_each_pair's_order": {"agree": 0, "disagree": 0, "too_close_to_tell": 1}, "mean_difference": 0.3, "mean_absolute_difference_as_percent_of_the_mean_size": 1.2, "mean_absolute_difference_in_changes_between_members_as_percent_of_their_mean_size": null}, "CCSD(T) against ωB97M-V": {"on_each_member's_sign": {"agree": 2, "disagree": 0}, "on_each_pair's_order": {"agree": 0, "disagree": 0, "too_close_to_tell": 1}, "mean_difference": 4.65, "mean_absolute_difference_as_percent_of_the_mean_size": 4.4, "mean_absolute_difference_in_changes_between_members_as_percent_of_their_mean_size": null}, "ωB97M-V in C-PCM against ωB97M-V": {"on_each_member's_sign": {"agree": 2, "disagree": 0}, "on_each_pair's_order": {"agree": 0, "disagree": 0, "too_close_to_tell": 1}, "mean_difference": 4.75, "mean_absolute_difference_as_percent_of_the_mean_size": 4.5, "mean_absolute_difference_in_changes_between_members_as_percent_of_their_mean_size": null}}}, {"quantity": "the path's highest free energy above the separate reactants at 25 °C, in kJ/mol", "methods_and_checks": ["Each cluster is a free molecule, whose name gives the bond that breaks after a dash, or as atoms 1 and 2 of its SMILES, and one step's rate isn't a film's etch rate. The functionals' values are def2-TZVPD single points by PySCF 2.15.1, in SMD water unless another continuum is named, on B3LYP-D4's structures, which a learned potential proposed, and with B3LYP-D4's vibrations. Any CCSD(T) is Psi4 1.11's DLPNO, with MP2's correction to the basis limit and ωB97M-V's solvation. The separate reactants are the cluster alone, and the etchant with its waters, each at 1 mol/L but for water, which is pure. Every method's barrier is along the path whose top is the lowest found by ωB97M-V, though it may start from a minimum beside that path, and every method's highest free energy is on that same path, which needn't be the lowest by the other methods. These calculations missed their check against measurements. ωB97M-V's barriers are 13 kJ/mol (17%) off on average for molecules in water, and order 49 of 53 clearly different pairs rightly, but its differences are about as far off as the measured ones are large. Against films' etch rates it's 27 kJ/mol (30%) off for Si, Ge and their compounds, and 44 (54%) too low for metals' oxides. It orders only 24 of 35 clear pairs of films rightly, and wrongly makes nitride faster than silica in dilute HF, and Ge slower than Si in H₂O₂.", "The continuum alone hydrates a small ion too weakly, so with few waters the separate reactants lie too high, by tens of kJ/mol where there are none, and the levels above them are too low. The barrier can still be much higher, with so little water to carry a proton or hydrate the group that leaves.", "Water's own path also runs in such a bath, so a barrier above water's doesn't mean that this etchant slows the step."], "members": [{"member": "SiF₃–OSiH₃", "ωB97M-V": 105.8, "PBE0-D3(BJ)": 109.6, "r²SCAN-D4": 108.2, "LC-ωPBE-D3(BJ)": 107.4, "CCSD(T)": 109.3, "ωB97M-V in C-PCM": 107.7}, {"member": "Si(OSiH₃)F₂–OSiH₃", "ωB97M-V": 105.3, "PBE0-D3(BJ)": 108.0, "r²SCAN-D4": 104.9, "LC-ωPBE-D3(BJ)": 104.3, "CCSD(T)": 111.1, "ωB97M-V in C-PCM": 112.9}], "agreement": {"margin": 4.0, "all methods": {"on_each_member's_sign": {"agree": 2, "disagree": 0}, "on_each_pair's_order": {"agree": 0, "disagree": 0, "too_close_to_tell": 1}}, "PBE0-D3(BJ) against ωB97M-V": {"on_each_member's_sign": {"agree": 2, "disagree": 0}, "on_each_pair's_order": {"agree": 0, "disagree": 0, "too_close_to_tell": 1}, "mean_difference": 3.25, "mean_absolute_difference_as_percent_of_the_mean_size": 3.1, "mean_absolute_difference_in_changes_between_members_as_percent_of_their_mean_size": null}, "r²SCAN-D4 against ωB97M-V": {"on_each_member's_sign": {"agree": 2, "disagree": 0}, "on_each_pair's_order": {"agree": 0, "disagree": 0, "too_close_to_tell": 1}, "mean_difference": 1.0, "mean_absolute_difference_as_percent_of_the_mean_size": 1.3, "mean_absolute_difference_in_changes_between_members_as_percent_of_their_mean_size": null}, "LC-ωPBE-D3(BJ) against ωB97M-V": {"on_each_member's_sign": {"agree": 2, "disagree": 0}, "on_each_pair's_order": {"agree": 0, "disagree": 0, "too_close_to_tell": 1}, "mean_difference": 0.3, "mean_absolute_difference_as_percent_of_the_mean_size": 1.2, "mean_absolute_difference_in_changes_between_members_as_percent_of_their_mean_size": null}, "CCSD(T) against ωB97M-V": {"on_each_member's_sign": {"agree": 2, "disagree": 0}, "on_each_pair's_order": {"agree": 0, "disagree": 0, "too_close_to_tell": 1}, "mean_difference": 4.65, "mean_absolute_difference_as_percent_of_the_mean_size": 4.4, "mean_absolute_difference_in_changes_between_members_as_percent_of_their_mean_size": null}, "ωB97M-V in C-PCM against ωB97M-V": {"on_each_member's_sign": {"agree": 2, "disagree": 0}, "on_each_pair's_order": {"agree": 0, "disagree": 0, "too_close_to_tell": 1}, "mean_difference": 4.75, "mean_absolute_difference_as_percent_of_the_mean_size": 4.5, "mean_absolute_difference_in_changes_between_members_as_percent_of_their_mean_size": null}}}]}